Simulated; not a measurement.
{"property": "structure and energy of a dislocation's core", "host": "ZnO", "host_structure": "wurtzite", "dislocation": "threading mixed (a+c) dislocation", "burgers_vector": "1/3⟨11-23⟩, 6.13 Å long", "line": "[0001]", "glide_plane": "{1-100}", "form": "first core: double 5/6 ring, around a split column, split or spread over 5 Å; second core: another bonding, which relaxed from the start 'double 5/6 ring, around a split column' (rings as seen along the line)", "series": "The threading mixed (a+c) dislocation by host and by form, and the dislocations of ZnO.", "cell": "A periodic cell of 336 atoms, 5.2 Å long along the line, has two straight dislocations of opposite sign. Each lies 17 Å from the nearest other, and the cell was strained to cancel its mean stress, except along the line.", "method": "Plane-wave PAW DFT, at 0 K, with no vibrations or spin–orbit coupling. Every run has a cutoff of 330 eV (the middle of its fade, and below the program's default for many elements) and Gaussian smearing of 0.01 eV. r²SCAN relaxed the structures, at its own lattice. The values in HSE06 and a dielectric-dependent r²SCAN hybrid (23.0% exact exchange, which is 1/ε∞ in r²SCAN) are single points on those. Each supercell's energy follows the DFT code's search for lower electronic states, magnetic ones included. Forces are under 0.005 eV/Å on a 1×1×2 k-mesh that is shifted by a quarter step. The final energies and bands are on Γ-centred meshes, of 1×1×8 in r²SCAN, and 1×1×4 in HSE06 and the dielectric-dependent r²SCAN hybrid.", "search": "Classical potentials, fitted to other crystals of this sort or to this one, relaxed 2397 starts from elasticity, some after heating. DFT relaxed 3 of their low or well-known forms. It also relaxed 3 from further searches in this crystal or its relatives, by DFT or with a potential's help. The learned potential PET-MAD then relaxed 320 random leaps from the lowest, and DFT relaxed 1 of its other forms. Only neutral, stoichiometric cells of this period were tried.", "definition": "Energies are for each Å of one dislocation, as the mean of the two. The excess is over the same atoms in the perfect crystal, and depends on this cell. The core's energy is that less the array's anisotropic elastic energy, such that a lone dipole of width d along x has 2 E_core + 2 K ln(d/b). So it depends on the choice of b as the core's radius. The excess volume is the cell's over the crystal's for the same atoms, at the crystal's length along the line. Forms are compared by the core's energy, with r²SCAN's elastic energies in every method.", "known_errors": "This kind of calculation missed its check against measurements. Only 4 of 11 HSE06 level depths were within a factor of 1.5 (median error 61%), and those of partials in CdTe, ZnSe and GaN, which charge each other in these cells, were 680–850% too deep. r²SCAN matched 9 of 11 imaged forms, no better than guessing, missing AlN's edge and GaN's mixed core. Two spacings in CdTe were 1% and 11% too wide. Energies and bond lengths are unchecked. For the lowest forms of 12 partials and Lomer dislocations, a cell with 1.8 times the atoms changed the core's energy by 0.005 eV/Å (2%) on average, and the array's HSE06 gap by 0.05 eV (5%). Split and metallic cores can change several times as much. In 19 random cases, twice as many leaps from another seed found a lower form twice, by up to 0.015 eV/Å (4%), and once missed the first search's, by 0.07 eV/Å (12%). In 58 tests of r²SCAN, PBEsol and RPBE on small cells, these settings gave forces within 0.5% of those at 600 eV with the default cores.", "doubts": ["Some of these results are doubtful; see the notes after them."], "excess_energy_eV_per_ang": {"r²SCAN": 1.865, "HSE06": 2.035, "dielectric-dependent r²SCAN hybrid": 2.033}, "agreement": "They span 0.170 eV/Å, or 9% of their mean size.", "in_r²SCAN": {"core_energy_eV_per_ang": 1.247, "elastic_energy_eV_per_ang": 0.618, "prefactor_K_eV_per_ang": 0.862, "excess_volume_ang3_per_ang": -3.5, "crystal": {"lattice_ang": {"a": 3.235, "c": 5.211}, "stiffness_GPa": {"C11": 211, "C12": 129, "C13": 113, "C33": 221, "C44": 38}}}, "forms": {"energy_over_r²SCAN's_lowest_form_eV_per_ang": {"a bonding from a further search": {"r²SCAN": 0.0, "HSE06": 0.0, "dielectric-dependent r²SCAN hybrid": 0.0}, "5/7 ring (rings as seen along the line)": {"r²SCAN": 0.123, "HSE06": 0.152, "dielectric-dependent r²SCAN hybrid": 0.134}, "first core: double 5/6 ring, around a split column, split or spread over 5 Å; second core: another bonding, which relaxed from the start 'double 5/6 ring, around a split column' (rings as seen along the line)": {"r²SCAN": 0.238, "HSE06": 0.248, "dielectric-dependent r²SCAN hybrid": 0.253}}, "agreement": "No method puts another form more than 0.005 eV/Å below r²SCAN's lowest.", "caution": "Some of these results are doubtful; see the notes after them.", "notes_on_the_results": {"caution": ["The forms' two cores ended from 17 to 21 Å apart along x. The elastic term makes up for that only roughly: one 60° core of Si differed by 0.06 eV/Å (18%) between 17 and 21 Å."]}}, "Kohn_Sham_levels": {"about": "In eV above the perfect crystal's valence edge, as the potential at the atoms farthest from the cores places it, and at the mesh's k-points. They include the shifts from the array's strain. Where has_gap is false, bands overlap or are partly filled. bands has up to four filled and four empty ones that reach into the gap (in a magnetic cell each is one spin's), each as its lowest and highest level, its filling, and at its end nearest mid-gap its shares within 2.3 bonds of the first core and the second core (where an even spread gives 0.08).", "r²SCAN": {"crystal's_gap": 1.26, "highest_filled_level": 0.48, "lowest_empty_level": 1.12, "has_gap": true}, "HSE06": {"crystal's_gap": 2.54, "highest_filled_level": 0.58, "lowest_empty_level": 2.35, "has_gap": true, "bands": [[-0.13, 0.11, 1.0, 0.04, 0.41], [0.04, 0.19, 1.0, 0.12, 0.05], [0.23, 0.34, 1.0, 0.75, 0.0], [0.28, 0.58, 1.0, 0.8, 0.0], [2.35, 4.64, 0.0, 0.16, 0.08]]}, "dielectric-dependent r²SCAN hybrid": {"crystal's_gap": 3.36, "highest_filled_level": 0.59, "lowest_empty_level": 3.16, "has_gap": true}}, "structure_in_r²SCAN": {"about": "z is along the line, and y normal to {1-100}. The atoms nearest to a core are given as element, x, y and z in Å from its middle, and Löwdin charge in e (less the cell's mean). Atoms count as bonded within 1.2 times the crystal's bond, and like ones that share no unlike neighbour within 1.22 times their covalent radii's sum and 1.4 bonds (1.5 if both lack a neighbour).", "cell_ang": [[19.2, -19.49, 1.96], [19.51, 19.49, -2.8], [0.0, 0.0, 5.21]], "first core": {"period_ang": 5.21, "in_5.21_ang_of_line": {"rings_of_3_4_5_or_7_atoms": {}, "atoms_without_their_four_usual_neighbours": {"O bonded to 3 Zn": 1, "Zn bonded to 3 O": 1}}, "shortest_and_longest_bonds_ang": {"Zn–O": [1.87, 2.17]}, "least_and_greatest_bond_angle_deg": [84, 136], "least_and_greatest_Voronoi_volume_percent_over_the_crystal's": [-8.7, 11.4], "electron's_potential_energy_around_it_over_the_far_atoms'_eV": -0.06, "atoms": ["O -0.11 0.58 3.39 -1.33", "Zn -0.25 0.54 1.46 1.34", "Zn 0.20 -1.23 4.09 1.35", "O -0.54 -1.23 0.65 -1.33", "O 0.97 1.96 0.36 -1.33", "O 2.19 -0.70 4.70 -1.33", "Zn 1.26 1.94 3.58 1.34", "Zn -1.37 1.89 4.57 1.34", "O -1.63 1.93 1.34 -1.36", "Zn -2.55 -0.74 0.32 1.34", "O -2.65 -0.82 2.23 -1.36", "Zn 2.72 -0.62 2.90 1.30", "Zn 2.66 0.99 0.47 1.34", "O 2.76 1.21 2.44 -1.36", "Zn -0.31 -3.06 1.43 1.35", "O -0.09 -3.10 3.44 -1.32", "O -3.05 0.88 4.45 -1.34", "Zn -3.01 1.03 2.48 1.35"]}, "second core": {"period_ang": 5.21, "in_5.21_ang_of_line": {"rings_of_3_4_5_or_7_atoms": {"4": 5}, "atoms_without_their_four_usual_neighbours": {"O bonded to 5 Zn": 1, "Zn bonded to 5 O": 1}}, "shortest_and_longest_bonds_ang": {"Zn–O": [1.81, 2.33]}, "least_and_greatest_bond_angle_deg": [76, 175], "least_and_greatest_Voronoi_volume_percent_over_the_crystal's": [-10.0, 10.4], "electron's_potential_energy_around_it_over_the_far_atoms'_eV": -0.1, "atoms": ["Zn -0.51 0.79 1.46 1.34", "O 0.86 0.69 2.64 -1.35", "O -0.82 -1.34 1.48 -1.34", "Zn -0.81 -1.58 4.68 1.33", "Zn 1.20 -1.33 2.64 1.35", "O 1.14 -1.57 4.65 -1.34", "Zn 0.79 2.13 3.94 1.35", "O -0.48 2.22 0.15 -1.34", "O -2.43 -0.52 4.31 -1.34", "O -2.39 1.10 1.84 -1.38", "Zn -2.30 1.29 5.05 1.34", "Zn -2.54 -0.78 2.35 1.35", "Zn 2.76 -0.48 5.04 1.36", "O 2.60 1.33 4.34 -1.36", "Zn 2.76 1.11 2.32 1.34", "O 2.93 -0.76 1.76 -1.37", "O -1.45 -3.13 3.53 -1.35", "Zn -1.27 -3.31 1.57 1.34", "Zn 1.62 -3.20 0.50 1.35", "O 1.51 -3.30 2.47 -1.34"]}}, "notes_on_the_results": {"doubts": ["A core is split or spread over 5 Å, so its parts lie nearer to the other dislocation than its middle does, and its energy depends on this cell more than a compact one's.", "The lowest form is in two parts, which the subtracted elastic energy takes as one thin line. "]}, "run_times": ["r²SCAN relaxations of a clean dipole's atoms and cell, in the DFT code, 5 runs (336 atoms): 674 to 1,096 s each on 16 vCPUs (AMD EPYC, Intel Xeon).", "r²SCAN single point of a clean dipole, with a search for lower electronic states, in the DFT code (336 atoms): 33 s on one H200.", "HSE06 single point of a clean dipole, with a search for lower electronic states, in the DFT code (336 atoms): 46 s on one H200.", "dielectric-dependent r²SCAN hybrid single point of a clean dipole, with a search for lower electronic states, in the DFT code (336 atoms): 60 s on one H200.", "a search for other forms of the cores, with the learned potential PET-MAD, 2 runs (336 atoms): 381 to 871 s each on 16 vCPUs (AMD EPYC, Intel Xeon).", "r²SCAN single point of the perfect supercell, with a search for lower electronic states, in the DFT code (336 atoms): 18 s on one H200.", "HSE06 single point of the perfect supercell, with a search for lower electronic states, in the DFT code (336 atoms): 41 s on one H100.", "dielectric-dependent r²SCAN hybrid single point of the perfect supercell, with a search for lower electronic states, in the DFT code (336 atoms): 51 s on one H200."]}